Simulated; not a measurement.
{"material": "I4/mmm BaO₂(001) on R-3 CaPtF₆(11-20)", "family": "junctions of semiconductors and insulators", "design": {"substrate": "CaPtF6", "film": "BaO2", "fit": 1}, "method": "One abrupt interface between two stoichiometric slabs in vacuum, at 0 K, with the film strained to the substrate. Indices are on the axes of each space group's standard setting. Each crystal was relaxed beforehand in r²SCAN+rVV10 in VASP. The learned potential PET-MAD ranked its faces and endings, and with D3 chose the arrangement, and but for magnetic metals and some other magnets set the film's thinning and inner displacements and each slab's far face, which DFT holds as they are. r²SCAN+rVV10 in our DFT code (PAW, 480 eV, dipole correction) relaxed up to 6 Å on each side of the interface, and the same atoms of each slab alone, for up to three pairs of endings. The values are those of the pair with the highest work of separation less the cost of its two cuts, which is the potential's less what the bare slabs gain in DFT. Band edges are those of the unstrained bulk crystals in HSE06, plus any spin–orbit shift from r²SCAN in VASP, lined up by the atoms' potentials in each slab's middle, and followed to the interface along any field there.", "check_against_measurements": {"summary": "The valence offsets were compared with published measurements on 103 pairs, whatever face was measured, and the conduction offsets on 40, many of them derived from measured gaps. They were 0.91 and 0.93 eV off (root mean square). Half of the valence offsets were within 0.38 eV, but 19 missed by over 1 eV, and the worst by 3.9 eV. Sorted afterwards, those with a face that is said to be made neutral by a partly filled plane, or with a warning of a field, did no better than predicting no change, and those with a gap of over 6 eV were about 1.2 eV off. The work and the dipole are unchecked. About a fifth of the library was added after this comparison: most of its magnets, ordered alloys and semimetals, every crystal of over 24 atoms, and those with Pr, Nd or a noble gas.", "properties": {"valence offset": {"bar": "missed, with a mean error in a change of 0.92 eV, against a bar of 0.35 and 1.76 for predicting no change", "least_change_taken_as_resolved": "0.95 eV"}, "conduction offset": {"bar": "missed, with a mean error in a change of 0.70 eV, against a bar of 0.35 and 1.42 for predicting no change", "least_change_taken_as_resolved": "0.95 eV"}}}, "known_limit": "Our DFT code often warns that a k-mesh, which is shifted off Γ, lacks the crystal's symmetry. For 107 bulk crystals with that warning, the HSE06 gaps were within 0.1 eV of VASP's. Its effect on the slabs is untested.", "warnings": ["Nothing tests how far the two crystals would react in time, or whether this interface could be grown. Other faces, endings or oxygen contents can give very different values."], "caution": "Some of these results are doubtful; see the notes after them.", "substrate": {"formula": "CaPtF6", "space_group": "R-3", "lattice_lengths_A": [5.068, 5.068, 14.946], "face": "(11-20)", "cells_in_the_ending": 1, "outer_planes_before_relaxing": "F, F₂ at 0.8 Å, CaPt at 1.6 Å, F₃ at 2.4 Å (the cut goes through a plane of F₃, and leaves it partly filled, with F)", "on_the_relaxed_bare_face": "each element's outermost atom lies at a depth of 0.0 Å for F, 1.6 Å for Pt and 1.9 Å for Ca", "hse06_gap_eV": 4.65, "r2scan_rvv10_gap_without_spin_orbit_coupling_eV": 3.16, "spin_orbit_coupling_included": true, "bare_ionisation_energy_eV": 9.68, "bare_electron_affinity_eV": 5.03}, "film": {"formula": "BaO2", "space_group": "I4/mmm", "lattice_lengths_A": [3.79, 3.79, 6.813], "face": "(001)", "cells_in_the_ending": 1, "outer_planes_before_relaxing": "O, Ba at 0.7 Å, O at 1.5 Å", "on_the_relaxed_bare_face": "each element's outermost atom lies at a depth of 0.0 Å for O and 0.8 Å for Ba", "note": "The lattice lengths are the unstrained crystal's, and the bare levels the strained film's.", "hse06_gap_eV": 3.86, "r2scan_rvv10_gap_without_spin_orbit_coupling_eV": 2.68, "spin_orbit_coupling_included": true, "bare_ionisation_energy_eV": 5.55, "bare_electron_affinity_eV": 1.69}, "fit": "6 cells of BaO₂(001) on 2 of CaPtF₆(11-20), with [120] along [1-100], in 87.5 Å² and 236 atoms; the film is strained by +4.8% and −3.2% in the plane and +0.1% along its normal", "values": {"valence_offset_eV": 2.62, "conduction_offset_eV": 1.84, "work_of_separation_J_per_m2": 0.63, "shortest_distance_across_A": 2.23, "interface_dipole_eV": -1.5, "alignment": "staggered (type II), with the lower conduction edge in CaPtF₆ and the higher valence edge in BaO₂"}, "standard_errors": {}, "definitions": {"valence_offset_eV": "The film's valence edge less the substrate's.", "conduction_offset_eV": "The film's conduction edge less the substrate's.", "work_of_separation_J_per_m2": "The energy to part the interface into two relaxed slabs, with the film still strained.", "shortest_distance_across_A": "The shortest distance between an atom of the substrate and one of the film.", "interface_dipole_eV": "How far joining raises the film's levels against the substrate's, from where a common vacuum level puts them."}, "search": ["the learned potential PET-MAD, with D3's dispersion, relaxed 32 placings, and has a work of separation of 0.81 J/m² for this one", "CaPtF₆ ends, before relaxing and in one cell of its face, in F, F₂ at 0.8 Å, CaPt at 1.6 Å, F₃ at 2.4 Å (the cut goes through a plane of F₃, and leaves it partly filled, with F)", "BaO₂ ends, before relaxing and in one cell of its face, in O, Ba at 0.7 Å, O at 1.5 Å"], "other_endings": [], "bonding": "shortest distance across 2.23 Å (O–Ca, the film's atom first); contacts within 1.17 times their covalent radii and 0.7 Å of both atoms' shortest: O–Ca 2.3 per nm² at 2.23–2.32 Å, Ba–F 6.9 per nm² at 2.62–2.95 Å", "structure": {"cell_A": [[-4.445, 7.569, 0.0], [-7.11, -7.569, 0.0], [0.0, 0.0, 53.76]], "symbols": "F F F Ca Pt F F F F F F Ca Pt F F F F F F Ca Pt F F F F F F Ca Pt F F F F F F Ca Pt F F F F F F Ca Pt F F F F F F Ca Pt F F F F F F Ca Pt F F F F F F Ca Pt F F F F F F Ca Pt F F F F F F Ca Pt F F F F F F Ca Pt F F F F F F Ca Pt F F F F F F Ca Pt F F F F F F Ca Pt F F F F F F Ca Pt F F F O Ba O O Ba O O Ba O O Ba O O Ba O O Ba O O Ba O O Ba O O Ba O O Ba O O Ba O O Ba O O Ba O O Ba O O Ba O O Ba O O Ba O O Ba O O Ba O O Ba O O Ba O O Ba O O Ba O O Ba O O Ba O O Ba O O Ba O O Ba O O Ba O O Ba O O Ba O O Ba O O Ba O O Ba O O Ba O O Ba O", "substrate_atoms": 128, "positions_from_the_learned_potential_A": [[-9.48, -0.84, 6.71], [-2.61, 1.84, 7.32], [-6.89, -0.52, 7.48], [-9.31, -3.74, 8.35], [-8.58, 0.06, 8.14], [-4.51, 0.66, 8.9], [-8.77, -1.67, 9.01], [-7.28, -4.32, 8.97], [-1.85, 0.89, 9.65], [-4.58, 5.45, 9.79], [-3.38, 3.14, 10.05], [-5.79, 0.01, 10.6], [-6.44, -3.79, 10.66], [-8.17, -3.17, 11.27], [-6.9, -5.47, 11.48], [-9.64, -0.65, 11.62], [-4.23, 4.36, 12.28], [-2.58, 1.72, 12.33], [-6.96, -0.62, 12.46], [-2.22, 3.78, 13.17], [-8.67, -0.0, 13.17], [-4.59, 0.62, 13.88], [-9.0, -1.72, 14.03], [-7.4, -4.44, 14.14], [-1.93, 0.66, 14.73], [-4.78, 5.5, 14.85], [-3.41, 3.17, 15.0], [-5.78, -0.0, 15.7], [-6.44, -3.78, 15.7], [-8.15, -3.17, 16.41], [-6.78, -5.5, 16.56], [-9.62, -0.66, 16.67], [-4.16, 4.44, 17.27], [-2.56, 1.72, 17.38], [-6.96, -0.62, 17.53], [-2.22, 3.78, 18.24], [-8.67, -0.0, 18.24], [-4.59, 0.62, 18.95], [-9.0, -1.72, 19.09], [-7.4, -4.44, 19.21], [-1.93, 0.66, 19.8], [-4.78, 5.5, 19.92], [-3.41, 3.17, 20.06], [-5.78, -0.0, 20.77], [-6.44, -3.78, 20.77], [-8.13, -3.14, 21.52], [-6.76, -5.5, 21.64], [-9.5, -0.67, 21.73], [-4.12, 4.43, 22.31], [-2.25, 1.49, 22.56], [-6.99, -0.71, 23.21], [-2.26, 3.63, 23.17], [-8.87, -0.13, 23.47], [-4.51, 0.53, 24.03], [-9.55, -1.78, 24.35], [-7.67, -4.17, 24.57], [-1.87, 0.18, 25.01], [-5.35, 5.04, 24.53], [-3.58, 2.89, 24.85], [-6.08, -0.1, 25.35], [-5.28, 3.47, 25.65], [-7.85, -3.93, 27.28], [-6.78, -6.16, 26.4], [-4.23, 4.77, 26.73], [-3.71, -0.84, 6.71], [-8.39, 1.84, 7.32], [-1.11, -0.52, 7.48], [-3.54, -3.74, 8.35], [-2.8, 0.06, 8.14], [-10.29, 0.66, 8.9], [-2.99, -1.67, 9.01], [-5.95, 3.25, 8.97], [-7.62, 0.89, 9.65], [-5.91, -2.12, 9.79], [-4.71, -4.43, 10.05], [-0.01, 0.01, 10.6], [-5.1, 3.78, 10.66], [-6.84, 4.4, 11.27], [-5.57, 2.1, 11.48], [-3.86, -0.65, 11.62], [-5.57, -3.21, 12.28], [-8.36, 1.72, 12.33], [-1.18, -0.62, 12.46], [-3.56, -3.78, 13.17], [-2.89, -0.0, 13.17], [-10.37, 0.62, 13.88], [-3.22, -1.72, 14.03], [-6.07, 3.12, 14.14], [-7.71, 0.66, 14.73], [-6.11, -2.07, 14.85], [-4.74, -4.4, 15.0], [-0.0, -0.0, 15.7], [-5.11, 3.78, 15.7], [-6.82, 4.4, 16.41], [-5.44, 2.07, 16.56], [-3.84, -0.66, 16.67], [-5.49, -3.12, 17.27], [-8.33, 1.72, 17.38], [-1.18, -0.62, 17.53], [-3.56, -3.78, 18.24], [-2.89, -0.0, 18.24], [-10.37, 0.62, 18.95], [-3.22, -1.72, 19.09], [-6.07, 3.12, 19.21], [-7.71, 0.66, 19.8], [-6.11, -2.07, 19.92], [-4.74, -4.4, 20.06], [-0.0, -0.0, 20.77], [-5.11, 3.78, 20.77], [-6.82, 4.38, 21.5], [-5.45, 2.07, 21.66], [-3.82, -0.6, 21.71], [-5.49, -3.13, 22.35], [-8.24, 1.48, 22.61], [-1.18, -0.87, 22.58], [-8.01, 3.66, 23.21], [-2.84, -0.19, 23.33], [-10.69, 0.48, 23.78], [-3.51, -1.85, 24.12], [-6.41, 2.38, 24.49], [-8.29, 0.32, 25.32], [-6.02, -2.35, 25.82], [-4.95, -4.68, 24.8], [-4.34, 6.84, 25.52], [-6.4, -4.27, 26.02], [-6.88, 4.19, 26.46], [-5.3, 1.74, 26.66], [-5.08, -4.41, 27.45], [-8.97, 1.27, 47.05], [-6.89, -0.63, 46.29], [-4.82, -2.51, 45.55], [-6.89, -0.62, 43.66], [-4.82, -2.51, 42.91], [-6.89, -0.62, 42.18], [-8.96, 1.27, 40.26], [-6.89, -0.62, 39.51], [-4.81, -2.51, 38.77], [-6.89, -0.62, 36.85], [-4.81, -2.51, 36.1], [-6.89, -0.62, 35.36], [-8.96, 1.27, 33.44], [-6.86, -0.68, 32.64], [-4.8, -2.52, 31.97], [-6.84, -0.64, 29.94], [-4.86, -2.57, 29.31], [-6.8, -0.75, 28.45], [-5.41, 5.05, 47.05], [-3.34, 3.15, 46.29], [-1.27, 1.27, 45.55], [-3.34, 3.17, 43.66], [-1.27, 1.27, 42.91], [-3.33, 3.16, 42.18], [-5.41, 5.06, 40.26], [-3.33, 3.16, 39.51], [-1.26, 1.27, 38.77], [-3.33, 3.16, 36.85], [-1.26, 1.27, 36.1], [-3.33, 3.16, 35.36], [-5.41, 5.06, 33.44], [-3.34, 3.18, 32.66], [-1.28, 1.28, 31.96], [-3.4, 3.2, 30.15], [-1.18, 1.38, 29.19], [-3.29, 3.09, 28.69], [-1.27, 1.27, 47.05], [-10.75, -0.63, 46.29], [-8.67, -2.51, 45.55], [-10.75, -0.62, 43.66], [-8.67, -2.51, 42.91], [-10.74, -0.62, 42.18], [-1.26, 1.27, 40.26], [-10.74, -0.62, 39.51], [-8.67, -2.51, 38.77], [-10.74, -0.62, 36.85], [-8.67, -2.51, 36.1], [-10.74, -0.62, 35.36], [-1.26, 1.27, 33.44], [-10.77, -0.58, 32.62], [-8.83, -2.36, 31.98], [-10.85, -0.62, 29.9], [-8.9, -2.41, 29.2], [-10.83, -0.52, 28.41], [-8.67, -2.52, 47.05], [-6.6, -4.41, 46.29], [-8.97, 1.27, 45.55], [-6.6, -4.4, 43.66], [-8.97, 1.27, 42.91], [-6.59, -4.4, 42.18], [-8.67, -2.51, 40.26], [-6.59, -4.4, 39.51], [-8.96, 1.27, 38.77], [-6.59, -4.4, 36.85], [-8.96, 1.27, 36.1], [-6.59, -4.4, 35.36], [-8.67, -2.51, 33.44], [-6.59, -4.42, 32.63], [-8.8, 1.11, 31.98], [-6.09, -4.91, 30.07], [-8.77, 1.14, 29.17], [-7.09, -3.9, 30.09], [-4.82, -2.52, 47.05], [-7.19, 3.15, 46.29], [-5.12, 1.27, 45.55], [-7.19, 3.17, 43.66], [-5.12, 1.27, 42.91], [-7.19, 3.16, 42.18], [-4.81, -2.51, 40.26], [-7.19, 3.16, 39.51], [-5.11, 1.27, 38.77], [-7.19, 3.16, 36.85], [-5.11, 1.27, 36.1], [-7.19, 3.16, 35.36], [-4.81, -2.51, 33.44], [-7.18, 3.13, 32.68], [-5.05, 1.2, 31.97], [-7.12, 3.08, 30.21], [-5.0, 1.22, 29.32], [-7.03, 2.99, 28.76], [-5.12, 1.27, 47.05], [-3.04, -0.63, 46.29], [-5.42, 5.05, 45.55], [-3.04, -0.62, 43.66], [-5.41, 5.06, 42.91], [-3.04, -0.62, 42.18], [-5.11, 1.27, 40.26], [-3.04, -0.62, 39.51], [-5.41, 5.06, 38.77], [-3.04, -0.62, 36.85], [-5.41, 5.06, 36.1], [-3.04, -0.62, 35.36], [-5.11, 1.27, 33.44], [-3.01, -0.64, 32.64], [-5.44, 5.09, 31.96], [-2.98, -0.63, 30.03], [-5.52, 5.03, 29.19], [-3.01, -0.64, 28.55]], "relaxed_positions_A": [[-9.48, -0.84, 6.71], [-2.61, 1.84, 7.32], [-6.89, -0.52, 7.48], [-9.31, -3.74, 8.35], [-8.58, 0.06, 8.14], [-4.51, 0.66, 8.9], [-8.77, -1.67, 9.01], [-7.28, -4.32, 8.97], [-1.85, 0.89, 9.65], [-4.58, 5.45, 9.79], [-3.38, 3.14, 10.05], [-5.79, 0.01, 10.6], [-6.44, -3.79, 10.66], [-8.17, -3.17, 11.27], [-6.9, -5.47, 11.48], [-9.64, -0.65, 11.62], [-4.23, 4.36, 12.28], [-2.58, 1.72, 12.33], [-6.96, -0.62, 12.46], [-2.22, 3.78, 13.17], [-8.67, 0.0, 13.17], [-4.59, 0.62, 13.88], [-9.0, -1.72, 14.03], [-7.4, -4.44, 14.14], [-1.93, 0.66, 14.73], [-4.78, 5.5, 14.85], [-3.41, 3.17, 15.0], [-5.78, 0.0, 15.7], [-6.44, -3.78, 15.7], [-8.15, -3.17, 16.41], [-6.78, -5.5, 16.56], [-9.62, -0.66, 16.67], [-4.16, 4.44, 17.27], [-2.56, 1.72, 17.38], [-6.96, -0.62, 17.53], [-2.22, 3.78, 18.24], [-8.67, 0.0, 18.24], [-4.59, 0.62, 18.95], [-9.0, -1.72, 19.09], [-7.4, -4.44, 19.21], [-1.93, 0.66, 19.8], [-4.78, 5.5, 19.92], [-3.41, 3.17, 20.06], [-5.78, 0.0, 20.77], [-6.44, -3.78, 20.77], [-8.13, -3.16, 21.48], [-6.77, -5.5, 21.62], [-9.59, -0.68, 21.74], [-4.13, 4.44, 22.3], [-2.41, 1.59, 22.61], [-6.97, -0.62, 22.76], [-2.26, 3.71, 23.23], [-8.75, -0.13, 23.39], [-4.44, 0.48, 24.31], [-9.19, -1.82, 24.29], [-7.58, -4.47, 24.29], [-1.8, 0.24, 24.99], [-5.19, 5.21, 24.48], [-3.45, 3.16, 25.05], [-5.92, -0.27, 25.85], [-5.32, 3.55, 25.46], [-7.9, -3.55, 26.86], [-6.86, -6.0, 26.52], [-4.62, 4.78, 26.8], [-3.71, -0.84, 6.71], [-8.39, 1.84, 7.32], [-1.11, -0.52, 7.48], [-3.54, -3.74, 8.35], [-2.8, 0.06, 8.14], [-10.29, 0.66, 8.9], [-2.99, -1.67, 9.01], [-5.95, 3.25, 8.97], [-7.62, 0.89, 9.65], [-5.91, -2.12, 9.79], [-4.71, -4.43, 10.05], [-0.01, 0.01, 10.6], [-5.1, 3.78, 10.66], [-6.84, 4.4, 11.27], [-5.57, 2.1, 11.48], [-3.86, -0.65, 11.62], [-5.57, -3.21, 12.28], [-8.36, 1.72, 12.33], [-1.18, -0.62, 12.46], [-3.56, -3.78, 13.17], [-2.89, 0.0, 13.17], [-10.37, 0.62, 13.88], [-3.22, -1.72, 14.03], [-6.07, 3.12, 14.14], [-7.71, 0.66, 14.73], [-6.11, -2.07, 14.85], [-4.74, -4.4, 15.0], [0.0, 0.0, 15.7], [-5.11, 3.78, 15.7], [-6.82, 4.4, 16.41], [-5.44, 2.07, 16.56], [-3.84, -0.66, 16.67], [-5.49, -3.12, 17.27], [-8.33, 1.72, 17.38], [-1.18, -0.62, 17.53], [-3.56, -3.78, 18.24], [-2.89, 0.0, 18.24], [-10.37, 0.62, 18.95], [-3.22, -1.72, 19.09], [-6.07, 3.12, 19.21], [-7.71, 0.66, 19.8], [-6.11, -2.07, 19.92], [-4.74, -4.4, 20.06], [0.0, 0.0, 20.77], [-5.11, 3.78, 20.77], [-6.81, 4.33, 21.53], [-5.39, 2.05, 21.57], [-3.9, -0.55, 21.82], [-5.46, -3.16, 22.32], [-8.36, 1.56, 22.52], [-1.26, -0.74, 22.47], [-7.99, 3.64, 23.39], [-2.85, -0.13, 23.39], [-10.53, 0.33, 24.02], [-3.38, -1.82, 24.13], [-6.08, 2.51, 24.02], [-7.94, 0.35, 25.12], [-5.97, -2.43, 25.22], [-4.96, -4.94, 24.78], [-4.33, 6.92, 25.87], [-6.43, -4.23, 25.82], [-7.18, 3.92, 25.81], [-5.43, 1.87, 26.49], [-5.2, -4.09, 27.3], [-8.79, 1.4, 46.9], [-6.72, -0.5, 46.14], [-4.65, -2.38, 45.4], [-6.72, -0.48, 43.51], [-4.64, -2.38, 42.76], [-6.71, -0.49, 42.03], [-8.79, 1.4, 40.11], [-6.71, -0.49, 39.36], [-4.64, -2.38, 38.62], [-6.71, -0.49, 36.7], [-4.64, -2.38, 35.95], [-6.71, -0.49, 35.21], [-8.79, 1.4, 33.29], [-6.7, -0.52, 32.58], [-4.64, -2.35, 31.81], [-6.63, -0.5, 29.45], [-4.6, -2.45, 29.26], [-6.52, -0.54, 27.98], [-5.24, 5.18, 46.9], [-3.16, 3.29, 46.14], [-1.09, 1.4, 45.4], [-3.16, 3.3, 43.51], [-1.09, 1.4, 42.76], [-3.16, 3.3, 42.03], [-5.23, 5.19, 40.11], [-3.16, 3.3, 39.36], [-1.08, 1.4, 38.62], [-3.16, 3.3, 36.7], [-1.08, 1.4, 35.95], [-3.16, 3.3, 35.21], [-5.23, 5.19, 33.29], [-3.16, 3.31, 32.56], [-1.07, 1.37, 31.81], [-3.15, 3.33, 29.99], [-1.07, 1.55, 29.16], [-3.11, 3.28, 28.51], [-1.09, 1.4, 46.9], [-10.57, -0.5, 46.14], [-8.5, -2.38, 45.4], [-10.57, -0.48, 43.51], [-8.5, -2.38, 42.76], [-10.56, -0.49, 42.03], [-1.08, 1.4, 40.11], [-10.56, -0.49, 39.36], [-8.49, -2.38, 38.62], [-10.56, -0.49, 36.7], [-8.49, -2.38, 35.95], [-10.56, -0.49, 35.21], [-1.08, 1.4, 33.29], [-10.58, -0.43, 32.56], [-8.64, -2.22, 31.82], [-10.62, -0.39, 29.52], [-8.69, -2.27, 29.1], [-10.66, -0.56, 28.05], [-8.5, -2.38, 46.9], [-6.42, -4.28, 46.14], [-8.8, 1.4, 45.4], [-6.42, -4.27, 43.51], [-8.79, 1.4, 42.76], [-6.42, -4.27, 42.03], [-8.49, -2.38, 40.11], [-6.42, -4.27, 39.36], [-8.79, 1.4, 38.62], [-6.42, -4.27, 36.7], [-8.79, 1.4, 35.95], [-6.42, -4.27, 35.21], [-8.49, -2.38, 33.29], [-6.43, -4.26, 32.49], [-8.61, 1.21, 31.82], [-5.88, -4.79, 29.95], [-8.59, 1.35, 28.88], [-6.88, -3.76, 29.84], [-4.64, -2.38, 46.9], [-7.01, 3.29, 46.14], [-4.94, 1.4, 45.4], [-7.01, 3.3, 43.51], [-4.94, 1.4, 42.76], [-7.01, 3.3, 42.03], [-4.64, -2.38, 40.11], [-7.01, 3.3, 39.36], [-4.94, 1.4, 38.62], [-7.01, 3.3, 36.7], [-4.94, 1.4, 35.95], [-7.01, 3.3, 35.21], [-4.64, -2.38, 33.29], [-7.02, 3.26, 32.56], [-4.91, 1.34, 31.81], [-6.96, 3.19, 29.97], [-4.83, 1.46, 29.19], [-6.96, 3.32, 28.49], [-4.94, 1.4, 46.9], [-2.87, -0.5, 46.14], [-5.24, 5.19, 45.4], [-2.87, -0.48, 43.51], [-5.24, 5.19, 42.76], [-2.86, -0.49, 42.03], [-4.94, 1.4, 40.11], [-2.86, -0.49, 39.36], [-5.23, 5.19, 38.62], [-2.86, -0.49, 36.7], [-5.23, 5.19, 35.95], [-2.86, -0.49, 35.21], [-4.94, 1.4, 33.29], [-2.86, -0.48, 32.55], [-5.26, 5.24, 31.82], [-2.83, -0.43, 29.85], [-5.34, 5.21, 29.29], [-2.83, -0.48, 28.36]], "largest_force_eV_per_A": 0.073}, "notes_on_the_results": {"warnings": ["Alone, the slab of CaPtF₆ has states deep in its gap, as a face that isn't fully reconstructed does. Its bare levels, the dipole and the work may therefore be far from a real surface's, and so may the line-up where the crystals hardly bond.", "The joined cell has rearranged, moving an atom of O in BaO₂ by 1.6 Å, and another search could end elsewhere."]}, "run_times": ["structure search with the learned potential PET-MAD and D3 (236 atoms): 757 s on 16 vCPUs (AMD EPYC).", "r²SCAN+rVV10 potentials and edges of a bulk crystal in our DFT code, 2 runs (3 to 8 atoms): 4 to 10 s each on 16 vCPUs (Intel Xeon).", "HSE06 band edges of a bulk crystal in our DFT code, 2 runs (3 to 8 atoms): 7 to 8 s each on 16 vCPUs (AMD EPYC).", "r²SCAN+rVV10 relaxation of a slab in our DFT code, 3 runs (108 to 236 atoms): 147 to 2,817 s each on 16 vCPUs (Intel Xeon).", "r²SCAN+rVV10 single point of a slab in our DFT code, 3 runs (108 to 236 atoms): 121 to 409 s each on 16 vCPUs (Intel Xeon)."]}